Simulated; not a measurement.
{"formula": "KVPS5", "space_group": "C2/m", "property": "orbital make-up of the electronic states", "method": {"name": "r²SCAN+rVV10, with Löwdin's projections of the states", "program": "our DFT code", "known_error": "In our tests on 61 crystals, our DFT code and VASP agreed within 0.05 eV on a centre and 1 point on a share nine times in ten, but another choice of orbitals often changes a share by 10 to 60% of itself, and typically moves a centre by 0.1 eV, or by 0.3 for an early metal's d and 0.7 for a metal's p."}, "notes": ["Our DFT code projects the states on free atoms' orbitals, made orthogonal by Löwdin's method, and our own script averages over energy, so counts and shares are approximate.", "A shell's centre is the mean energy of the middle 80% of its filled states, over all its element's atoms, and its marks are the means around their 10% and 90% points. Its count includes its share of the bonds, so a formally empty shell has one too.", "Energies are from the valence-band top, and states are counted down to −17 eV. A shell may have gaps between its marks, so its centre is a mean and needn't be a level. Weight in a distant band can pull a mark far out, and the centre too.", "The shares of the highest filled and the lowest empty state are means over any states that are degenerate with them. Those within 0.3 eV can differ, since a flatter band nearby can outweigh that state.", "The rest of the states lies in shells that aren't named, such as most elements' outer s, or in no orbital, as between the atoms. Most metals' empty p shells aren't projected on, so their neighbours' counts and shares take in part of that weight.", "The remaining notes are on the crystal's structure and ground state.", "r²SCAN+rVV10 can choose the wrong magnetic order, or give one to a crystal that really has none."], "caution": "The crystal's structure or ground state is in some doubt; see the notes after the results.", "values": {"filled_shells": {"K 3p": {"electrons_per_atom": 6.0, "centre_eV": -13.54, "lower_mark_eV": -13.8, "upper_mark_eV": -13.2}, "V 3d": {"electrons_per_atom": 3.7, "centre_eV": -2.7, "lower_mark_eV": -6.4, "upper_mark_eV": -0.6}, "P 3p": {"electrons_per_atom": 2.8, "centre_eV": null, "lower_mark_eV": null, "upper_mark_eV": -4.7}, "S 3p": {"electrons_per_atom": 4.6, "centre_eV": -3.12, "lower_mark_eV": -6.2, "upper_mark_eV": -1.3}}, "shares_within_0.3_eV_of_the_valence_band_top_percent": {"V 3d": 60, "S 3p": 38, "P 3p": 1, "the rest": 2}, "shares_within_0.3_eV_of_the_conduction_band_bottom_percent": {"V 3d": 75, "S 3p": 21, "P 3p": 1, "the rest": 3}, "shares_of_the_highest_filled_state_percent": {"V 3d": 52, "S 3p": 47, "P 3p": 1, "the rest": 1}, "shares_of_the_lowest_empty_state_percent": {"V 3d": 82, "S 3p": 14, "P 3p": 1, "the rest": 3}, "other_spins_edge_below_the_valence_band_top_eV": 0.92, "other_spins_edge_above_the_conduction_band_bottom_eV": 0.67, "top_and_bottom_have_opposite_spins": false}, "structure": {"cell": {"a": 17.452, "b": 6.872, "c": 6.353, "beta": 98.47}, "sites": [["K", "4i", 0.2339, 0, 0.235], ["V", "4g", 0, 0.2116, 0], ["P", "4i", 0.3666, 0, 0.7901], ["S", "4i", 0.0627, 0, 0.8228], ["S", "4i", 0.2512, 0, 0.7432], ["S", "4i", 0.4176, 0, 0.106], ["S", "8j", 0.0851, 0.2603, 0.3295]], "relaxed_in": "r²SCAN+rVV10", "starting_structure": "a guess, made by putting other elements into another crystal's structure, and relaxing or resizing it with learned potentials"}, "ground_state": {"method": "r²SCAN+rVV10", "program": "our DFT code", "energy_above_hull_meV_per_atom": 0, "magnetic_order": "ferromagnetic", "kind_of_order_is_decided_in_this_method": false}, "notes_on_the_results": {"notes": ["Part of P 3p lies far down, among the s bands, which pull its lower mark down to −13.8 eV, and can pull its centre too, which comes out at −8.48 eV, so neither is given as a value.", "The highest energy at which K 3p holds most of the states is −13.39 eV, with no empty range between that and the next filled states.", "The remaining notes are on the crystal's structure and ground state.", "The magnetic order is undecided, since the lowest states are too close to rank with confidence.", "Calculated moments can open a gap as narrow as this crystal's in one that is really a metal, as r²SCAN's do in TaSe₂, though a real gap may also be wider."]}, "run_times": {"this_property": ["Our DFT code, r²SCAN+rVV10 single point with density of states (16 atoms, 5×5×5 k-mesh, 9×9×9 k-mesh for the density of states, spin-polarised): 3.8 min on 16 vCPUs (Intel Xeon)."]}}